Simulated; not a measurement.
{"property": "local vibrational modes of a defect", "host": "zinc-blende AlAs", "formula": "AlAs", "defect": "Be on a site of Al", "symbol": "Be_Al", "charge": "-1", "space_group_of_the_host": "F-43m", "series": ["Local modes of an atom on a site of Al in zinc-blende AlAs", "Local modes of Be_Al in zinc-blende AlAs, by charge", "Local modes of Be_Al(-1) across hosts"], "method": "Every value is calculated by DFT, and not measured, in the plane-wave PAW program VASP 6.6.1, and is in the meta-GGA r²SCAN unless it's under another method's name. The cell has 64 sites, on the lattice of r²SCAN in our DFT code, with a shifted 2×2×2 k-mesh, a cutoff of 500 eV and the PAW files Al, As_GW and Be. Its charge has a uniform background, and its forces no correction for that. Each run began with a rough one in PBEsol, from neutral atoms, whose mismatch in charge can set off a BRMIX warning there. The form and spin that it starts from were the lowest at this charge in HSE06, in a search of many sites, shapes and spins in our DFT code, on an earlier build, in which this charge is stable for some Fermi levels. That leaves out states whose carrier spreads into the host's bands. Such a search misses a lower form in about 4% of cases. r²SCAN relaxed that start, and moved the light atom (Be#1) by ±0.02 Å along three axes. The other force constants began as the perfect supercell's in r²SCAN, with guessed springs for new bonds. Those that a local mode needs were then calculated, by further moves along it, until at least 95% of it lay along calculated moves. That analysis is by our own code. To compare methods, r²SCAN, the screened hybrid HSE06 and the GGAs PBEsol and RPBE were each set to relax the defect in a cell of 64 sites with one k-point, and to move it there along the highest of those modes, up to three (only the highest of a degenerate set), allowing for a small change in their shape. All keep that one lattice. Each method's own would change its values. There is no dispersion term, spin–orbit coupling, temperature or zero-point expansion of the lattice.", "lab_check": "For modes of heavier atoms, r²SCAN passed a check against 45 measured lines in semiconductors, with none in an oxide. It found no mode for one. Its harmonic values of the rest were 2.0% off on average and 9% at worst, and its changes between defects in one host were 8% off, with the right sign in 269 of the 270 that were over 3%. HSE06 was about 2% off, and PBEsol and RPBE 3 to 4% too low. Over both H and heavier atoms, 45 isotope shifts were 4.6% off. Most of the measured lines were read in abstracts, reviews and tables, and no mode in a gap of the host's bands was among them.", "known_error": "No larger cell was tried in this host. In silicon, a cell of this size with this k-mesh mostly gave wavenumbers up to 3% lower than one of 216 sites, and another structure for H beside Pt or Ag. Harder PAW files at 950 eV changed 115 defects' modes by 0.5% on average and 7% at most. Moving every atom changed three defects' by at most 0.2%. A mode near a band's edge can count as local in one cell and not in another, and one can be missed if it's weakly localised, above all in a gap, or if it lies mostly on a displaced neighbour. Under 1,000 cm⁻¹ HSE06's values, which come from its forces, are now and then rough. ", "definitions": "A local mode here lies outside the perfect crystal's phonon bands (over 1% above their top, or in a gap and 2.5% clear of them), and has at least 30% of its kinetic energy on the light atoms and their neighbours. The defect's other atoms may have modes of their own, which are given apart, and only where they were calculated and lie over 2% above the bands. The point group is that of the atoms within about 3 Å of the defect, to 0.05 Å. Modes that it makes degenerate are given as one, at their mean, since the cell's shape and its k-points can split them, and can lower the point group too. Wavenumbers are harmonic unless they're called anharmonic, and are for each element's commonest isotope. Whether a mode shows in infrared absorption or Raman scattering isn't calculated. A light atom's force constants and own wavenumbers are with every other atom held, along its three principal axes, and aren't lines of a spectrum. Its quartiles are those of the wavenumbers among which its kinetic energy along that axis is shared once all atoms move. Inside the host's bands these are rough, since they rest mostly on the perfect crystal's force constants, and are no sharp lines. A small v is a vacancy.", "structure_in_r²SCAN": {"shape": "One Be lies on a 4-fold site of Al, with 4 As at 2.32 Å.", "point_group": "Td", "atoms_Å": {"Be#1": "0.000 0.000 0.000", "As#2": "-1.338 -1.338 1.336", "As#3": "1.338 1.338 1.336", "As#4": "-1.337 1.337 -1.338", "As#5": "1.336 -1.336 -1.339"}, "largest_force_left_eV/Å": 0.009}, "electrons_in_r²SCAN": {"net_spin_μB": 0, "least_gap_within_one_spin_at_the_k_point_eV": 2.37, "energies_of_other_net_spins_above_it_unrelaxed_with_64_sites_and_one_k_point_eV": {"2 μB": 2.29}}, "top_of_the_host's_phonon_bands_in_r²SCAN": "404 cm⁻¹, from the force constants of a perfect cell of 216 sites. Those lack the long-range field of the longest longitudinal optical waves, which may lie higher, or in a gap. Without that field a gap among the optical bands can also close, and a mode in it then isn't listed.", "local_modes": [{"r²SCAN_wavenumber_cm⁻¹": 453, "degeneracy": 3, "split_in_this_cell_into_cm⁻¹": [453, 453, 453], "lies": "12% above the host's phonon bands", "shares_of_its_kinetic_energy": {"Be#1": 0.87}, "by_method_with_64_sites_and_one_k_point_cm⁻¹": {"r²SCAN": 457, "HSE06": 471, "PBEsol": 469, "RPBE": 473, "r²SCAN with harder PAW files at 950 eV": 460}, "methods'_range_as_%_of_their_mean": 3.5}], "light_atoms_in_r²SCAN": [{"atom": "Be#1", "neighbours_Å": {"As#5": 2.316, "As#4": 2.316, "As#3": 2.316, "As#2": 2.316}, "principal_axes": [{"axis": "0.36 -0.59 -0.72", "force_constant_eV/Å²": 6.26, "own_wavenumber_cm⁻¹": 435, "quartiles_cm⁻¹": [450, 450, 450]}, {"axis": "-0.61 -0.74 0.29", "force_constant_eV/Å²": 6.25, "own_wavenumber_cm⁻¹": 434, "quartiles_cm⁻¹": [450, 450, 450]}, {"axis": "0.70 -0.34 0.63", "force_constant_eV/Å²": 6.25, "own_wavenumber_cm⁻¹": 434, "quartiles_cm⁻¹": [450, 450, 450]}]}], "bonds_by_method_with_64_sites_and_one_k_point_Å": {"mean from Be#1 to As#5, As#4, As#3 and As#2": {"r²SCAN": 2.315, "HSE06": 2.306, "PBEsol": 2.291, "RPBE": 2.291, "r²SCAN with harder PAW files at 950 eV": 2.315}}, "host_crystal": {"primitive_cell_Å": ["2.8394 -2.8394 0.0000", "-2.8394 0.0000 -2.8393", "2.8394 2.8394 0.0000"], "supercell_matrices": {"64 sites": [[-2, -4, -2], [-2, 0, 2], [-2, 0, -2]]}}, "run_times": ["r²SCAN relaxation, force constants and local modes, in VASP, in the small cell, on a 2×2×2 k-mesh (64 atoms): 1,590 s on 32 vCPUs (Intel Xeon).", "r²SCAN relaxation and displacements, in VASP, in the small cell (64 atoms): 291 s on 16 vCPUs (AMD EPYC).", "HSE06 relaxation and displacements, in VASP, in the small cell (64 atoms): 378 s on 32 vCPUs (AMD EPYC).", "PBEsol relaxation and displacements, in VASP, in the small cell (64 atoms): 81 s on 16 vCPUs (Intel Xeon).", "RPBE relaxation and displacements, in VASP, in the small cell (64 atoms): 82 s on 16 vCPUs (AMD EPYC).", "r²SCAN relaxation and displacements, in VASP, in the small cell, with harder PAW files at 950 eV (64 atoms): 1,733 s on 16 vCPUs (AMD EPYC).", "r²SCAN single point at another spin, in VASP, in the small cell (64 atoms): 95 s on 16 vCPUs (Intel Xeon)."]}